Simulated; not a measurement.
{"series": "Adsorption of the compounds MCl4 on a free sheet of graphene, beyond DFT", "what_changes": "the central atom M", "about": "These values are gathered from the members' own records, and the series may have further members that aren't given here. A pair of members is compared in the methods that have both. The methods disagree on it if two put it in opposite orders, each by more than any stated margin, and it's otherwise too close to tell if one is within that margin. Signs are counted likewise. A percentage is null where the mean size is within the margin. Agreement between methods doesn't show that they're right.", "quantities": [{"quantity": "adsorption energy, in eV", "methods_and_checks": ["Plane-wave PAW DFT, with one adsorbate in a periodic slab's cell. A learned potential proposed the poses, r²SCAN+rVV10 relaxed the best, and the other functionals took its lowest structure, which they relaxed again on metals and left as it was elsewhere, so another form may be lower in them. Each value is for the lowest structure found in which the adsorbate stays whole, counted from the clean slab and the free adsorbate, and is negative for binding. A member that reacted in every start, or in effect in its lowest structure, is missing. Reactions weren't searched for and no barrier was calculated, so a member with no remark on a lower product may be only metastable too. Members can also differ in their cell, as each one's coverage shows, and unlike surfaces in their slab's thickness and in how fully they're ended. The methods beyond DFT are single points on r²SCAN+rVV10's structures. The RPA takes the whole slab and PBEsol's orbitals, and rSE adds renormalised single excitations. A CCSD(T)-corrected value is RPA+rSE's on the slab, or failing that r²SCAN+rVV10's, plus CCSD(T)'s difference from it on a capped cluster."], "members": [{"member": "SiCl4", "note": "0.8 per nm²; no bond to the surface; in r²SCAN+rVV10 its class is unchecked against measurements; in RPA its class is unchecked against measurements", "RPA": -0.36, "r²SCAN+rVV10": -0.38, "rev-vdW-DF2": -0.37, "RPBE-D3": -0.36}, {"member": "TiCl4", "note": "0.8 per nm²; no bond to the surface; in r²SCAN+rVV10 its class is unchecked against measurements; in RPA its class is unchecked against measurements", "RPA": -0.42, "r²SCAN+rVV10": -0.4, "rev-vdW-DF2": -0.39, "RPBE-D3": -0.41}, {"member": "HfCl4", "note": "0.8 per nm²; no bond to the surface; in r²SCAN+rVV10 its class is unchecked against measurements; in RPA its class is unchecked against measurements", "RPA": -0.42, "r²SCAN+rVV10": -0.43, "rev-vdW-DF2": -0.4, "RPBE-D3": -0.42}], "agreement": {"margin": 0.05, "all methods": {"on_each_member's_sign": {"agree": 3, "disagree": 0}, "on_each_pair's_order": {"agree": 0, "disagree": 0, "too_close_to_tell": 3}}, "r²SCAN+rVV10 against RPA": {"on_each_member's_sign": {"agree": 3, "disagree": 0}, "on_each_pair's_order": {"agree": 0, "disagree": 0, "too_close_to_tell": 3}, "mean_difference": -0.00333, "mean_absolute_difference_as_percent_of_the_mean_size": 4.2, "mean_absolute_difference_in_changes_between_members_as_percent_of_their_mean_size": null}, "rev-vdW-DF2 against RPA": {"on_each_member's_sign": {"agree": 3, "disagree": 0}, "on_each_pair's_order": {"agree": 0, "disagree": 0, "too_close_to_tell": 3}, "mean_difference": 0.0133, "mean_absolute_difference_as_percent_of_the_mean_size": 5.0, "mean_absolute_difference_in_changes_between_members_as_percent_of_their_mean_size": null}, "RPBE-D3 against RPA": {"on_each_member's_sign": {"agree": 3, "disagree": 0}, "on_each_pair's_order": {"agree": 1, "disagree": 0, "too_close_to_tell": 2}, "mean_difference": 0.00333, "mean_absolute_difference_as_percent_of_the_mean_size": 0.8, "mean_absolute_difference_in_changes_between_members_as_percent_of_their_mean_size": null}}}]}